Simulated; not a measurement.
{"property": "nucleation of a metal on a surface: a small cluster, flat against heaped", "metal": "W", "atoms": 6, "substrate": "bare α-MoO₃(010)", "series": ["W clusters on bare α-MoO₃(010), by the number of atoms", "Clusters of 6 atoms on bare α-MoO₃(010), by the metal", "Clusters of 6 W atoms, by the substrate"], "slab": "The slab was cut from the bulk crystal, with one double layer of octahedra, of which the lower Mo and two in three of their O are held. Its cell has 72 atoms. The face's indices are those of the setting Pbnm. The slab is one sheet. A metal can give electrons to this oxide's low empty band. Its energies would then depend more on the cell, the k-mesh and any self-trapping, which weren't tested here.", "method": "Plane-wave PAW DFT, with a dipole correction, a 2×2 k-mesh shifted off Γ and 0.03 eV of Gaussian smearing, from which the energies are extrapolated to none. r²SCAN+rVV10 (cutoff 570 eV) chose the structures. PBEsol (510 eV) and rev-vdW-DF2 (510 eV) relaxed those again wherever they give a value, with no wider search. All are on r²SCAN+rVV10's lattice. HSE06+D3(BJ) (510 eV) gives single points on r²SCAN+rVV10's structures. In the DFT code each final energy had a search for lower electronic states with collinear spins, which doesn't try every magnetic order. There is no spin–orbit, zero-point or thermal term, and no vibrations were calculated. The free atom is in each method's lowest state, which needn't be the real atom's.", "search": "The learned potentials PET-MAD-S v1.6.0 and PET-OMat-S v1.0.0 (with D3) and a third one relaxed 638 random, grown and altered starts, some of them as deep as the lone adatom, and any that split or came within 4.3 Å of its periodic image was dropped. r²SCAN+rVV10 at 450 eV on a 1×1 k-mesh shifted off Γ began to relax 43 of their low structures, and went on with 11, of which 4 had the full settings. A potential also chose some of the relaxations' steps, but every structure here ends on DFT's own forces (at most 0.06 eV/Å, or 0.08 in the other relaxed methods).", "definitions": "A cluster is heaped if an atom sits on top of others, or stands over 1.2 Å above one and clearly further from the slab, so an upright one counts. Any other is called flat, and can be tilted, puckered or even three-dimensional. Either may be a saddle. One under which a bond of the slab has parted counts apart, as reacted. Reactions, alloying and defects weren't searched for. But for their difference, the energies are of the lower of flat and heaped, and a positive binding is a gain.", "known_errors": "This method missed our own marks against measurements. In r²SCAN+rVV10, dimers' binding on metals had a median error of 47% (0.09 eV; always guessing the measured median gives 34%), too strong in 6 of 14, with the right sign in 10 of 11 changes over 0.1 eV. Lone atoms' binding, nearly all on metals, had a median error of 26% (0.53 eV; always guessing the measured median gives 15%), too strong in 21 of 26, with the right sign in 48 of 62 changes over 0.1 eV. Whether the flat cluster of six is the lower gave the observed wetting in 50 of 59 pairs, and wrongly said 'wets' in 9 and 'does not wet' in 0, while guessing that metals alone are wetted gets 50. No nitride, silica or passivated face was among these. A search of twice the effort from another seed, on 25 random pairs of this sort, ended over 0.1 eV lower for 8 of 129 structures and as much higher for 1 (by at most 1.2 eV, or 11% of that one's binding against free atoms). It found 6 forms that the first hadn't, and missed 3. With a denser mesh (and a metal one layer thicker) or a wider sheet, the binding per atom of 12 clusters of four against free atoms moved by at most 0.09 eV (2%). Heaped less flat moved by at most 0.11 eV (10% of its mean size), but for one case whose new search missed the lowest heap, by 2.0 eV.", "doubts": ["Some of these results are doubtful; see the notes after them."], "note": "Its flat form's atoms differ in height by 1.3 Å, so that form isn't a level layer. Its heaped form reaches 1.2 Å deeper than the flat one, into the surface or a hollow of it, and so isn't a mound on top.", "energies_eV": {"heaped less flat, for the whole cluster (positive if flat is lower)": {"r²SCAN+rVV10": -1.65, "PBEsol": -1.66, "rev-vdW-DF2": -1.15, "HSE06+D3(BJ)": -2.98}, "binding per atom, against lone adatoms": {"r²SCAN+rVV10": -0.54, "HSE06+D3(BJ)": -0.71}, "binding of the last atom, against a lone adatom": {"r²SCAN+rVV10": -1.39}, "energy per atom over the bulk metal": {"r²SCAN+rVV10": 1.75, "PBEsol": 1.6, "rev-vdW-DF2": 1.66}, "binding per atom, against free atoms": {"r²SCAN+rVV10": 6.61, "PBEsol": 7.55, "rev-vdW-DF2": 7.08, "HSE06+D3(BJ)": 6.61}, "binding against two clusters, of 4 and 2 atoms": {"r²SCAN+rVV10": -1.59, "PBEsol": -1.83, "rev-vdW-DF2": -1.95, "HSE06+D3(BJ)": -0.92}, "binding against two clusters, of 3 and 3 atoms": {"r²SCAN+rVV10": -1.14, "PBEsol": -1.67, "rev-vdW-DF2": -1.86}}, "agreement_on_the_sign": {"heaped less flat, for the whole cluster (positive if flat is lower)": "all 4 methods agree", "binding per atom, against lone adatoms": "all 2 methods agree"}, "changes_of_form": ["Of the flat structures that r²SCAN+rVV10 followed, 7 reacted with the surface. So the one that is given may be barely stable, or a saddle."], "reacted_over_the_lowest_intact_in_r²SCAN+rVV10_eV": -3.65, "structures_in_r²SCAN+rVV10": {"surface_cell_ang": [[11.04, 0.0], [0.0, 11.71]], "flat": {"shape": "three-dimensional", "raised_atoms": 0, "distances_between_neighbours_ang": [2.53, 2.53, 2.53, 2.55, 2.6, 2.69, 2.85, 2.94, 3.08], "each_atom's_nearest_in_the_slab_ang": ["O 1.98, O 2.08, O 2.14", "O 1.88, O 1.91, O 2.05", "O 1.97", "O 1.99, O 2.01, O 2.06, O 2.17", "O 1.87, O 1.88", "O 1.91"], "heights_over_the_clean_slab's_highest_atom_but_H_ang": [0.12, 0.09, 0.79, -0.46, 0.58, 0.83], "largest_move_of_a_slab_atom_but_H_ang": 1.26, "bader_charge_e": 6.31, "atoms'_Hirshfeld_moments_muB": [0.3, 0.0, 0.0, 0.0, 0.4, -0.1], "moment_of_the_cell_muB": 4.0, "highest_filled_and_lowest_empty_level_on_the_mesh_from_the_vacuum_eV": [-4.67, -4.51], "binding_within_the_cluster_lifted_off_and_frozen_eV": 17.21, "binding_of_that_frozen_cluster_to_the_slab_eV": 20.77, "distance_to_its_periodic_image_ang": 6.8, "atoms_from_its_middle_ang": ["W -0.25 -2.30 -0.21", "W 2.24 -2.74 -0.24", "W 1.06 -0.25 0.47", "W 0.46 1.95 -0.79", "W -2.13 2.88 0.25", "W -1.38 0.47 0.51"], "nearest_slab_atoms_ang": ["O -3.91 3.09 -0.27", "O 2.62 -4.57 -0.04", "O -0.45 3.65 -0.06", "O 2.67 -2.46 -2.07", "O -2.07 -1.18 -0.18", "O 2.89 -0.81 -0.02", "O -0.94 -2.53 -2.05", "O -0.64 1.42 -2.36", "O 2.01 3.11 -0.28", "O -0.87 -4.28 -0.22", "O 2.18 1.44 -2.00", "O 0.77 3.56 -2.59", "Mo 2.56 -4.54 -2.01", "Mo -1.11 3.48 -2.11", "Mo -1.05 -0.47 -1.92", "Mo 2.64 3.48 -1.97", "Mo 2.50 -0.43 -2.08", "Mo -1.10 -4.54 -1.99", "O -2.90 3.23 -2.71", "O 0.73 -0.71 -2.72", "O 0.75 -4.62 -2.53"]}, "heaped": {"shape": "three-dimensional", "raised_atoms": 2, "distances_between_neighbours_ang": [2.53, 2.53, 2.59, 2.63, 2.73, 2.75, 2.83, 2.83, 2.9, 2.9, 3.32, 3.37], "each_atom's_nearest_in_the_slab_ang": ["O 2.01, O 2.02, O 2.15, O 2.17", "O 1.80, O 1.99, O 2.02, O 2.05", "O 1.97", "O 1.99, O 1.99", "O 1.94, O 2.08, O 2.09", "O 1.92, O 2.05, O 2.05, O 2.12"], "heights_over_the_clean_slab's_highest_atom_but_H_ang": [-1.69, -0.09, 0.81, 0.35, 0.13, -0.42], "largest_move_of_a_slab_atom_but_H_ang": 1.4, "bader_charge_e": 7.76, "atoms'_Hirshfeld_moments_muB": [0.0, 0.2, -0.7, 0.0, -0.1, -0.2], "moment_of_the_cell_muB": -2.0, "highest_filled_and_lowest_empty_level_on_the_mesh_from_the_vacuum_eV": [-5.04, -4.93], "binding_within_the_cluster_lifted_off_and_frozen_eV": 18.5, "binding_of_that_frozen_cluster_to_the_slab_eV": 21.14, "distance_to_its_periodic_image_ang": 6.6, "atoms_from_its_middle_ang": ["W 0.21 -0.39 -1.54", "W -2.60 -1.16 0.06", "W -0.44 0.55 0.96", "W 0.10 -1.88 0.50", "W 2.02 0.18 0.28", "W 0.71 2.70 -0.27"], "nearest_slab_atoms_ang": ["O -4.26 -1.82 0.33", "O 1.37 4.46 0.10", "O 2.62 2.02 0.35", "O -2.27 0.85 0.30", "O 2.09 -1.88 0.58", "O -1.64 -2.86 0.46", "O 2.21 -0.52 -1.67", "O -1.92 -0.55 -1.74", "O 0.35 -2.26 -2.28", "O 0.39 1.72 -2.04", "O -1.07 3.41 -0.98", "Mo 2.41 1.60 -1.71", "Mo -1.50 -2.68 -1.64", "Mo -1.54 1.50 -1.52", "O 2.45 3.50 -2.00", "O 0.37 -0.49 -4.20", "O -3.33 -2.60 -2.17", "Mo 2.18 -2.69 -1.39", "O -5.01 -0.41 -1.71", "Mo 2.11 5.24 -1.51", "Mo -5.12 -2.15 -1.57", "O 0.30 5.33 -2.13", "O -1.45 1.47 -3.71", "Mo 0.37 1.24 -4.42"]}, "reacted": {"shape": "three-dimensional", "distances_between_neighbours_ang": [2.54, 2.55, 2.58, 2.59, 2.59, 2.6, 2.64, 2.91, 2.92, 3.03, 3.26], "each_atom's_nearest_in_the_slab_ang": ["O 1.92, O 2.00", "O 2.01, O 2.02, O 2.07", "O 2.00, O 2.02", "O 2.00, O 2.01", "O 1.88, O 1.92", "O 2.01, O 2.02, O 2.06"], "heights_over_the_clean_slab's_highest_atom_but_H_ang": [1.94, 0.23, 0.06, 0.06, 1.05, 0.23], "slab_bonds_parted": {"Mo–O": 2}, "largest_move_of_a_slab_atom_but_H_ang": 2.85, "bader_charge_e": 6.57, "atoms'_Hirshfeld_moments_muB": [-0.1, -0.2, 0.0, 0.0, -0.1, -0.2], "moment_of_the_cell_muB": -2.0, "highest_filled_and_lowest_empty_level_on_the_mesh_from_the_vacuum_eV": [-4.73, -4.54], "distance_to_its_periodic_image_ang": 7.0, "atoms_from_its_middle_ang": ["W -0.05 0.00 1.35", "W -1.87 1.51 -0.37", "W 0.67 1.62 -0.53", "W 0.68 -1.63 -0.54", "W 2.43 0.00 0.46", "W -1.86 -1.51 -0.37"], "nearest_slab_atoms_ang": ["O 4.06 0.03 -0.48", "O 1.66 0.00 2.21", "O 1.05 -3.60 -0.51", "O 1.03 3.59 -0.52", "O -2.03 0.00 1.03", "O -2.38 -1.97 -2.25", "O -2.41 1.97 -2.24", "O 1.11 -2.01 -2.46", "O -2.34 -3.47 -0.37", "O 1.17 2.00 -2.45", "O -2.34 3.48 -0.37", "Mo -2.42 0.00 -2.31", "Mo 1.17 0.00 -2.44", "Mo 1.20 -4.00 -2.30", "Mo 1.19 3.99 -2.30", "Mo -2.46 3.98 -2.14", "Mo -2.46 -3.99 -2.14", "O -0.63 0.04 -3.05", "O -4.36 0.00 -2.07"]}}, "states_in_HSE06+D3(BJ)": {"flat": {"moment_of_the_cell_muB": 4.0, "highest_filled_and_lowest_empty_level_on_the_mesh_from_the_vacuum_eV": [-4.55, -4.27]}, "heaped": {"moment_of_the_cell_muB": -2.0, "highest_filled_and_lowest_empty_level_on_the_mesh_from_the_vacuum_eV": [-5.31, -4.72]}, "clean slab": {"band_edges_from_the_vacuum_on_a_2x2_mesh_through_Gamma_eV": [-9.62, -6.35]}, "D3's_part_of_heaped_less_flat_which_can_jump_with_coordination_eV": -0.85}, "lone_adatom": {"binding_against_the_free_atom_eV": {"r²SCAN+rVV10": 7.14, "HSE06+D3(BJ)": 7.32}, "in_r²SCAN+rVV10": {"each_atom's_nearest_in_the_slab_ang": ["O 1.74, O 1.88, O 1.90, O 1.92"], "heights_over_the_clean_slab's_highest_atom_but_H_ang": [-0.62], "largest_move_of_a_slab_atom_but_H_ang": 1.36, "bader_charge_e": 2.93, "atoms'_Hirshfeld_moments_muB": [0.1], "moment_of_the_cell_muB": 0.0, "highest_filled_and_lowest_empty_level_on_the_mesh_from_the_vacuum_eV": [-6.33, -6.22]}}, "free_atom's_unpaired_electrons": {"r²SCAN+rVV10": 6.0, "PBEsol": 6.0, "rev-vdW-DF2": 6.0, "HSE06+D3(BJ)": 6.0}, "bulk_metal_cohesive_energy_eV": {"r²SCAN+rVV10": 8.35, "PBEsol": 9.14, "rev-vdW-DF2": 8.73}, "clean_slab_in_r²SCAN+rVV10": {"band_edges_from_the_vacuum_on_a_2x2_mesh_through_Gamma_eV": [-8.91, -6.58]}, "other_runs": "Those of the lone adatom, the clean slab and the other references are in this pair's record of two atoms, and each smaller cluster's in its own.", "notes_on_the_results": {"doubts": ["The lone adatom lies 0.6 Å below the slab's highest atom but H, and so in the surface or a hollow of it.", "Under the heaped cluster of 5, a slab atom over 4.5 Å away moved by 0.4 Å, so its energy may include a change of the surface itself.", "An atom of the heaped cluster of 5 lies 1.8 Å below the slab's highest atom but H, and so in the surface or a hollow of it.", "Under the heaped cluster, a slab atom over 4.5 Å away moved by 0.4 Å, so its energy may include a change of the surface itself.", "An atom of the heaped cluster lies 1.7 Å below the slab's highest atom but H, and so in the surface or a hollow of it.", "The lowest cluster of 2 lies at another depth than this size's, by over 1.5 Å. So a binding that counts from such a one includes a change of place, and can be large and of either sign.", "With 4 W a learned potential gave a lower structure that came too near its periodic image, such as an endless chain, so a larger cell may hold a lower and longer shape.", "With 1, 2, 3, 4, 5 and 6 W a reacted structure lies lower in r²SCAN+rVV10, so the intact ones that the energies use are only metastable.", "The program questioned the state or energy of the lone adatom in HSE06+D3(BJ) (dispersion_reference_change), the heaped cluster of 5 in rev-vdW-DF2 (unconfirmed_state), the flat cluster in HSE06+D3(BJ) (dispersion_reference_change, gap_may_close), the heaped cluster in HSE06+D3(BJ) (dispersion_reference_change) and the clean slab in HSE06+D3(BJ) (dispersion_reference_change)."]}, "run_times": ["relaxations with a learned potential, and not DFT, 5 runs (78 atoms): 2 to 17 s each on one shared H100.", "search for a cluster's structures on the learned potential PET-MAD-S v1.6.0 (78 atoms): 1,999 s on 8 vCPUs (AMD EPYC).", "search for a cluster's structures on the learned potential PET-OMat-S v1.0.0 (78 atoms): 420 s on 8 vCPUs (Intel Xeon).", "r²SCAN+rVV10 points of a first look at a cluster, in the DFT code, 14 runs (78 atoms): 207 to 1,456 s each on 8 vCPUs (AMD EPYC, AMD EPYC 9755, Intel Xeon).", "r²SCAN+rVV10 points of a first look at a cluster (first steps chosen on PET-MAD-S v1.6.0, corrected to them), in the DFT code, 8 runs (78 atoms): 224 to 599 s each on 8 vCPUs (AMD EPYC, AMD EPYC 9755, Intel Xeon).", "r²SCAN+rVV10 points of a first look at a cluster (first steps chosen on PET-OMat-S v1.0.0, corrected to them), in the DFT code, 6 runs (78 atoms): 544 to 1,604 s each on 8 vCPUs (AMD EPYC 9755, Intel Xeon).", "r²SCAN+rVV10 points that relax a cluster, in the DFT code, 2 runs (78 atoms): 702 to 835 s each on 8 vCPUs (AMD EPYC).", "r²SCAN+rVV10 points that relax a cluster (first steps chosen on PET-OMat-S v1.0.0, corrected to them), in the DFT code, 3 runs (78 atoms): 1,173 to 2,018 s each on 8 vCPUs (AMD EPYC, AMD EPYC 9755, Intel Xeon).", "r²SCAN+rVV10 points that relax a cluster (first steps chosen on PET-MAD-S v1.6.0, corrected to them), in the DFT code, 4 runs (78 atoms): 346 to 603 s each on 8 vCPUs (AMD EPYC, AMD EPYC 9755).", "r²SCAN+rVV10 points that relax a cluster, with the search for lower states, in the DFT code (78 atoms): 958 s on 16 vCPUs (Intel Xeon 6975P-C).", "r²SCAN+rVV10 points that relax a cluster, with the search for lower states (first steps chosen on PET-MAD-S v1.6.0, corrected to them), in the DFT code, 2 runs (78 atoms): 1,507 s each on 16 vCPUs (Intel Xeon 6975P-C).", "search for a cluster's structures at the lone adatom's depth, on the learned potential PET-MAD-S v1.6.0, 3 runs (78 atoms): 233 to 337 s each on 16 vCPUs (AMD EPYC, Intel Xeon).", "search for a cluster's structures at the lone adatom's depth, on the learned potential PET-OMat-S v1.0.0, 3 runs (78 atoms): 135 to 320 s each on 16 vCPUs (AMD EPYC, Intel Xeon).", "r²SCAN+rVV10 points of a first look at a cluster (first steps chosen on PET-MAD-S v1.6.0, corrected to them), in the DFT code, 9 runs (78 atoms): 26 to 61 s each on one H100.", "r²SCAN+rVV10 points of a first look at a cluster (first steps chosen on PET-OMat-S v1.0.0, corrected to them), in the DFT code, 6 runs (78 atoms): 27 to 42 s each on one H100.", "r²SCAN+rVV10 points that relax a cluster (first steps chosen on PET-MAD-S v1.6.0, corrected to them), in the DFT code (78 atoms): 43 s on one H100.", "r²SCAN+rVV10 points that relax a cluster, with the search for lower states (first steps chosen on PET-MAD-S v1.6.0, corrected to them), in the DFT code (78 atoms): 157 s on one H100.", "r²SCAN+rVV10 points that relax a cluster (first steps chosen on PET-OMat-S v1.0.0, corrected to them), in the DFT code (78 atoms): 43 s on one H100.", "PBEsol points that relax a cluster, with the search for lower states, in the DFT code, 2 runs (78 atoms): 503 to 1,479 s each on 16 vCPUs (AMD EPYC, Intel Xeon).", "rev-vdW-DF2 points that relax a cluster, with the search for lower states, in the DFT code, 2 runs (78 atoms): 709 to 968 s each on 16 vCPUs (AMD EPYC 9755, Intel Xeon 6975P-C).", "HSE06+D3(BJ) single point of a cluster on its slab, with the search for lower states, in the DFT code (78 atoms): 7,047 s on 32 vCPUs (Intel Xeon).", "r²SCAN+rVV10 single points of a cluster lifted off its slab, with the search for lower states, in the DFT code (6 atoms): 613 s on 8 vCPUs (AMD EPYC 9755).", "PBEsol points that relax a cluster, with the search for lower states (first steps chosen on PET-MAD-S v1.6.0, corrected to them), in the DFT code (78 atoms): 80 s on one H100.", "rev-vdW-DF2 points that relax a cluster, with the search for lower states (first steps chosen on PET-MAD-S v1.6.0, corrected to them), in the DFT code (78 atoms): 49 s on one H100.", "HSE06+D3(BJ) single point of a cluster on its slab, with the search for lower states, in the DFT code (78 atoms): 102 s on one H100.", "r²SCAN+rVV10 single points of a cluster lifted off its slab, with the search for lower states, in the DFT code (6 atoms): 25 s on one H100."]}